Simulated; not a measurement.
{"what": "One Ar atom of 35 eV hits Si(100)-(2×1), with one F on each dimer atom, along the normal, as an ion from a plasma would", "aimed_at": "point 1 of an evenly scattered sequence", "series": "Other records change one of the energy, the projectile, the angle, the aim and the surface.", "method": "Born–Oppenheimer dynamics on r²SCAN forces from plane-wave PAW DFT in VASP, at a cutoff of 400 eV, with the PAW files Si_GW, H_GW, F_GW_new and Ar_GW, the Γ point, Gaussian smearing of 0.08 eV and no dipole correction. Our script moved the atoms by velocity Verlet, with a varying time step. The slab was relaxed in r²SCAN, to forces of 0.02 eV/Å, and starts at rest, with no thermal or zero-point motion. The Ar arrives as a neutral atom with 35 eV far from the surface, and stands for an ion that has been neutralised on its way in. The atoms at the slab's back are on weak springs, with friction and a mass of at least 16 daltons, so that they take up the shock as a deep solid would. Atoms over 6.1 Å to the side of the first contact have a weaker friction, which takes up what would have spread sideways, unless the projectile has touched them or they're off their sites. Spin-polarised states are tried as atoms come loose. They're also tried every 70 steps while a bond is broken. If a trial's state is lower, and the atom or group that gains the moment is loose, that gets the difference back as motion, having been pulled back by too high a state. Otherwise the difference is lost. Whatever comes clear of the slab is taken out of the cell, and its energy is corrected for the rest of its way by calculating it and the slab apart. The run ends 60 fs after the last atom had 1 eV or was on its way out, or at a limit of time or steps. It goes on for up to 510 fs after the hardest collision while a halogen, or a projectile heavier than He, is driven in and most of the energy is potential, since it may then rebound. If a bond has changed, an atom other than H is over 2 Å from its place, or the slab has gained or lost an atom, it's then relaxed with its back held, which is a sudden quench.", "surface": "The slab was cut from the bulk crystal, with 7 atomic layers and an H-capped back. The lowest 2 layers and their H are held. For this impact it was repeated sideways, to 2 times the area and thickened by 2.7 Å of its crystal. The cell is Si₁₄₄F₁₆H₃₂, over 236 Å², and 13.2 Å thick. Here only 64 atoms count as its back, and the rest are free.", "known_errors": "This is one trajectory, and no yield or mean. The first collision changes smoothly with the aim and the energy, but what leaves and what damage stays can change wholly with a shift of a few tenths of an Å, as a real surface's vibrations would bring. The surface is undamaged, where one under a plasma is soon disordered. The electrons stay in their ground state, so an ion's neutralisation energy and any heating of the electrons are left out. Along the part of its path that lies no more than 1 Å outside the slab, Lindhard and Scharff's formula puts the projectile's loss to them at 2.6 eV (7% of its energy), which is only a rough guide for so slow an atom. The usual cells' sizes and frictions were tested with the learned potential NEP89 and a ZBL repulsion, on 780 impacts of Ar at 25 to 75 eV on 13 surfaces, against cells of about 800 to 1,500 atoms, which for the amorphous ones were wider but no deeper. The projectile's fate was the same in 97%, and the energy that it kept differed by a mean 0.4% of the impact's. Where either cell lost an atom off its top, both lost as many in about 70%. The counts of broken bonds differed by 28% of their mean. This sort of impact hasn't been checked against measurements.", "depths": "Depths count down from the host's top, which is the highest atom of its own elements in the slab at rest, outside any loose molecule, and are negative above that. Bonds are judged by distance.", "first_atoms_near_the_line_of_flight_in_r²SCAN": [{"atom": "Si", "depth_Å": 2.46, "off_the_line_by_Å": 1.31, "bonded_to": "4 Si", "its_shortest_bond_Å": 2.37}, {"atom": "Si", "depth_Å": 3.85, "off_the_line_by_Å": 0.63, "bonded_to": "4 Si", "its_shortest_bond_Å": 2.37}, {"atom": "Si", "depth_Å": 5.28, "off_the_line_by_Å": 1.89, "bonded_to": "4 Si", "its_shortest_bond_Å": 2.34}, {"atom": "Si", "depth_Å": 8.01, "off_the_line_by_Å": 1.31, "bonded_to": "4 Si", "its_shortest_bond_Å": 2.34}], "outcome_in_r²SCAN": "The Ar is still trapped at the end, and once relaxed lies 2.5 Å beneath the host's top, 2.57 Å from the nearest Si. Nothing leaves within 571 fs. Once relaxed, atoms of the slab that have moved by over 1 Å: 3 Si (the deepest began 3.8 Å beneath the host's top). The furthest move is 1.36 Å. Bonds between its remaining atoms that are broken: 3 Si–Si. New ones: 2 Si–Si (2.34 to 2.47 Å).", "the_trajectory_in_r²SCAN": {"fs": 571, "steps": 236, "the_projectile's_greatest_depth_Å": 4.48, "its_closest_approaches_Å": {"F": 2.16, "Si": 1.6}, "falls_to_a_lower_electronic_state": ["0.10 eV at 289 fs"], "greatest_kinetic_energy_of_one_of_the_slab's_atoms_eV": {"Si": {"in_the_trajectory": 11.95, "from_a_head-on_collision_of_two_free_atoms": 33.94}, "F": {"in_the_trajectory": 0.45, "from_a_head-on_collision_of_two_free_atoms": 30.58}}, "where_the_energy_is_at_the_end_eV": {"the_motion_of_all_that_left": 0.0, "the_motion_of_all_that_stayed": 5.63, "potential_energy": 11.15, "taken_up_by_friction": 18.39, "lost_in_changes_of_electronic_state": 0.1, "lost_by_the_total's_error": -0.27}, "some_steps": {"columns": ["fs", "the projectile's depth, Å", "its kinetic energy, eV", "its nearest atom, Å", "the slab's kinetic energy, eV", "the potential energy, eV"], "rows": [[1.0, -3.99, 35.02, "F 3.23", 0.0, -0.01], [6.0, -3.34, 34.94, "F 2.77", 0.0, 0.07], [11.0, -2.69, 34.55, "F 2.40", 0.01, 0.49], [16.1, -2.04, 33.73, "F 2.18", 0.08, 1.27], [21.2, -1.39, 33.33, "F 2.19", 0.34, 1.44], [26.3, -0.74, 33.32, "F 2.44", 0.62, 1.16], [31.4, -0.09, 32.29, "Si 2.66", 0.74, 2.1], [36.7, 0.55, 29.52, "Si 2.27", 0.77, 4.85], [59.6, 2.59, 6.92, "Si 1.61", 9.96, 18.33], [69.5, 2.84, 2.16, "Si 2.08", 18.4, 14.59], [237.8, 3.89, 0.98, "Si 2.80", 6.93, 16.8], [360.8, 2.22, 0.18, "Si 2.70", 8.07, 13.08], [570.8, 2.71, 0.04, "Si 2.59", 5.6, 11.15]]}}, "the_hardest_collision": {"about": "The step with the greatest force on the projectile, before anything had left. Its potential energy counts from the slab at rest and the projectile far away, and is a single point in each method on r²SCAN's structures. ", "fs": 59.6, "depth_Å": 2.59, "nearest_atom": "Si", "distance_Å": 1.61, "r²SCAN_force_eV_per_Å": 25.4, "the_projectile's_kinetic_energy_eV": 6.92, "potential_energy_eV": {"r²SCAN": 18.33, "r²SCAN+rVV10": 18.11, "PBEsol": 17.2, "RPBE": 18.99, "HSE06": 18.54}, "the_methods'_spread": "1.79 eV, which is 5% of the impact's energy"}, "afterwards": {"about": "The slab was relaxed in r²SCAN to forces of 0.06 eV/Å, which can leave a few tenths of an eV of strain. The lasting energy is that of this slab over the untouched slab's and the free projectile's. The other methods' are single points on r²SCAN's structures. One k-point couples the damage to its periodic images, so each method's value includes +0.33 eV, by which a shifted 2×2 mesh changes r²SCAN's on the same structures.", "lasting_energy_eV (negative is downhill)": {"r²SCAN": 6.3, "r²SCAN+rVV10": 6.14, "PBEsol": 5.41, "RPBE": 6.1}, "methods_on_its_sign": "they agree", "starting_places_with_no_like_atom_within_1_Å": "3 Si", "the_projectile's_place": "-0.52 -0.36 -2.46", "the_furthest_moves_of_over_1_Å": ["Si from -1.87 -1.72 -2.46 to -2.61 -2.48 -1.61", "Si from -0.51 -0.37 -3.85 to 0.11 0.22 -4.88", "Si from 0.85 1.00 -2.46 to 1.74 1.86 -1.94"]}, "starting_structure": {"about": "36 atoms at and beneath the first contact, relaxed in r²SCAN. All places are in Cartesian Å, with x and y from the aim, and z from the host's top. The line of flight crosses x = y = 0 at z = 3.50.", "cell": [[10.872, 10.872, 0.0], [-10.872, 10.872, 0.0], [0.0, 0.0, 27.2]], "r²SCAN_gap_on_these_k-points_eV": 1.16, "atoms": ["F -2.00 1.12 1.52", "F 0.72 3.84 1.52", "F -4.72 -1.60 1.52", "F 3.43 -4.32 1.52", "F 0.96 -1.85 1.51", "F 3.68 0.87 1.51", "F -1.75 -4.56 1.51", "Si 1.35 -2.23 0.00", "Si -2.38 1.50 0.00", "Si 4.07 0.49 0.00", "Si 0.34 4.22 0.00", "Si 3.06 -3.94 0.00", "Si -1.37 -4.94 0.00", "Si -4.09 3.21 0.00", "Si -5.09 -1.22 0.00", "Si -0.57 2.41 -1.19", "Si -3.29 -0.31 -1.19", "Si 4.87 -3.03 -1.19", "Si 2.26 -0.42 -1.20", "Si -0.45 -3.14 -1.20", "Si 4.98 2.30 -1.20", "Si 2.15 5.13 -1.20", "Si 0.85 1.00 -2.46", "Si -1.87 -1.72 -2.46", "Si 3.56 3.71 -2.46", "Si 3.57 -1.73 -2.67", "Si -1.87 3.71 -2.67", "Si 0.85 -4.44 -2.67", "Si -4.59 0.99 -2.67", "Si -0.51 -0.37 -3.85", "Si 2.21 2.35 -3.85", "Si -3.23 -3.08 -3.85", "Si 2.21 -3.08 -4.00", "Si -3.23 2.35 -4.00", "Si 0.83 -1.70 -5.28", "Si -1.84 0.97 -5.28"]}, "run_times": ["r²SCAN relaxation in VASP (192 atoms): 1,748 s on 32 vCPUs (AMD EPYC).", "single points of a free atom or molecule in VASP, in several spin states (r²SCAN) (1 atoms): 32 s on 16 vCPUs (AMD EPYC).", "a leg of a r²SCAN trajectory in VASP, 6 runs (193 atoms): 1,383 to 7,595 s each on 32 vCPUs (AMD EPYC, Intel Xeon).", "single points in VASP (r²SCAN, r²SCAN+rVV10, PBEsol, RPBE), 3 runs (192 to 193 atoms): 518 to 609 s each on 32 vCPUs (Intel Xeon).", "single points of a free atom or molecule in VASP, in several spin states (r²SCAN, r²SCAN+rVV10, PBEsol, RPBE) (1 atoms): 54 s on 16 vCPUs (AMD EPYC).", "r²SCAN relaxation in VASP, after an impact (193 atoms): 3,149 s on 32 vCPUs (AMD EPYC).", "single point in VASP (r²SCAN), 2 runs (192 to 193 atoms): 885 to 1,005 s each on 32 vCPUs (AMD EPYC).", "r²SCAN single point in VASP, with Bader's charges by critic2 (192 atoms): 302 s on 32 vCPUs (Intel Xeon).", "single points in VASP (r²SCAN, HSE06), 2 runs (192 to 193 atoms): 1,788 to 2,060 s each on 32 vCPUs (AMD EPYC).", "single points of a free atom or molecule in VASP, in several spin states (r²SCAN, HSE06) (1 atoms): 52 s on 16 vCPUs (AMD EPYC)."]}